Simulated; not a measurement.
{"series": "Local modes of Al_Zn–Li_Zn(0) across hosts", "what_changes": "the host", "about": "These values are gathered from the members' own records, and the series may have further members that aren't given here. A pair of members is compared in the methods that have both. The methods disagree on it if two put it in opposite orders, each by more than any stated margin, and it's otherwise too close to tell if one is within that margin. Signs are counted likewise. A percentage is null where the mean size is within the margin. Agreement between methods doesn't show that they're right.", "quantities": [{"quantity": "the harmonic wavenumber of the highest local vibrational mode of the defect's light atoms and their neighbours, in cm⁻¹", "methods_and_checks": ["Plane-wave PAW DFT in VASP, by finite displacements, in cells of 64 to 224 sites. Each method relaxes the defect itself, on one fixed lattice. A mode counts as local only outside the host's phonon bands, so a defect with none may still vibrate faster than one whose mode lies in a gap between them. Another method's value is for the mode that is highest in r²SCAN, though it may not be that method's own highest. It's r²SCAN's value times their ratio, which may be from a smaller cell or fewer k-points. A small v is a vacancy. For modes of heavier atoms, r²SCAN passed a check against 45 measured lines in semiconductors, with none in an oxide. It found no mode for one. Its harmonic values of the rest were 2.0% off on average and 9% at worst, and its changes between defects in one host were 8% off, with the right sign in 269 of the 270 that were over 3%. HSE06 was about 2% off, and PBEsol and RPBE 3 to 4% too low."], "members": [{"member": "wurtzite ZnO", "note": "In r²SCAN it lies 27% above the host's phonon bands. The light atom with the largest share is Al (38%), which is nearest to O at 1.76 Å and O at 1.80 Å.", "r²SCAN": 740.0, "HSE06": 744.0, "PBEsol": 713.0, "RPBE": 735.0}, {"member": "zinc-blende ZnSe", "note": "In r²SCAN it lies 59% above the host's phonon bands. The light atom with the largest share is Li (93%), which is nearest to Se at 2.46 Å and Se at 2.46 Å.", "r²SCAN": 394.0, "HSE06": 369.0, "PBEsol": 369.0, "RPBE": 415.0}], "agreement": {"margin": 10.0, "all methods": {"on_each_member's_sign": {"agree": 2, "disagree": 0}, "on_each_pair's_order": {"agree": 1, "disagree": 0}}, "HSE06 against r²SCAN": {"on_each_member's_sign": {"agree": 2, "disagree": 0}, "on_each_pair's_order": {"agree": 1, "disagree": 0}, "mean_difference": -10.5, "mean_absolute_difference_as_percent_of_the_mean_size": 2.6, "mean_absolute_difference_in_changes_between_members_as_percent_of_their_mean_size": 8.4}, "PBEsol against r²SCAN": {"on_each_member's_sign": {"agree": 2, "disagree": 0}, "on_each_pair's_order": {"agree": 1, "disagree": 0}, "mean_difference": -26.0, "mean_absolute_difference_as_percent_of_the_mean_size": 4.6, "mean_absolute_difference_in_changes_between_members_as_percent_of_their_mean_size": 0.6}, "RPBE against r²SCAN": {"on_each_member's_sign": {"agree": 2, "disagree": 0}, "on_each_pair's_order": {"agree": 1, "disagree": 0}, "mean_difference": 8.0, "mean_absolute_difference_as_percent_of_the_mean_size": 2.3, "mean_absolute_difference_in_changes_between_members_as_percent_of_their_mean_size": 7.5}}}]}